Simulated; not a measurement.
{"film": "amorphous In–Zn oxide (In:Zn = 1:2)", "defect": "one H in an oxygen vacancy", "series": "Single H atoms in oxygen vacancies in amorphous In–Zn oxide (In:Zn = 1:2), from site to site", "method": "Plane-wave PAW DFT in our DFT code, at the one k-point (¼, ¼, ¼) and at the film's own fixed lattice. r²SCAN found the structures, with the middle of a smooth cutoff at 330 eV in the searches and then at 540 eV. HSE06, DD-PBE0 and HISS are single points at those structures, at 510 eV. DD-PBE0 has 1/ε∞ = 0.249 of exact exchange, by the film's calculated ε∞, and HISS is a double range-separated hybrid. An even number of electrons was relaxed without spin, and then tested for a lower magnetic state in r²SCAN, but in the hybrids only at saddles with a narrow gap. \"HSE06, relaxed\" is no single point, but has each structure converged again in HSE06. At each charge DFT relaxed starting structures about the site, and for a full shell that stayed there a learned potential proposed more. The lowest form at the site was taken, which needn't be the lowest in the cell. Where hops were searched, it then settled, step by step, into any lower minimum that it reaches with its electrons kept, either over less than 0.2 eV or, if that minimum is no hop away, by a way no higher than its lowest hop. Values are for the settled form unless they say otherwise. Only forms with the H on metal were searched, and a hydroxyl beside trapped electrons may lie lower. Further electrons count as the defect's if a metal within 4.2 Å of the H has a good share of them, so their trap may be a new bond beside it. Some starts at −1 moved metals or an O by 1 to 3 Å to make room for one, and how fast such a form arises is unknown. The learned potential followed up only the first round of those starts, and only where that gave a new or lower form. A hop moves an O or H by over 1.5 Å to another site, or changes what an H is bonded to. It keeps any trapped electrons at every minimum and saddle on its way, and in r²SCAN has a barrier back of at least 0.15 eV. Its barrier is r²SCAN's highest saddle over the start, with no zero-point energy or correction for images. Where it has several, those within 0.1 eV of that one were tested too, and some lower ones, as where its prefactor is large. Its rate adds the waiting time over any of them that lengthens the wait by a quarter or more in some method. An untested one may still be the slowest. A rate is along that one way, and counts no time in any minimum but the start. A hop's end may fall further. A single hop may be undone, so these aren't the activation energies of diffusion. Climbing-image nudged elastic bands (NEBs) ran towards the likeliest neighbouring minima. A saddle was sought at each hump, and any that converged was relaxed down both sides, until saddles, or NEBs with no hump, joined the two ends, or a few rounds had run. The lowest hops found are given, with each sort of end in turn. Rates are from harmonic transition-state theory with quantum modes and no thermal expansion, times Skodje and Truhlar's tunnelling factor for a parabolic barrier. A prefactor is one saddle's rate divided by exp(−barrier/kT), so it includes the zero-point energy, which the barrier leaves out. Every method's rate has r²SCAN's prefactor, in which any other mode within 15 cm⁻¹ of zero counts as 15. The modes are the whole cell's, at the lower cutoff. Structures and charges are r²SCAN's. In, Ga and Zn count as bonded to O within 2.65, 2.35 and 2.5 Å, and to H within 2.45, 2.2 and 2.25. A bond to O is broken or made if it passes that by 0.15 Å on both sides. Coordinates are in Å from the O, the vacant site, the H or the middle of two H.", "film's_making": "The film is modelled by 7 cubic, periodic and stoichiometric cells of 156 atoms, with no surface and no hydrogen of their own. A learned potential cooled each from a melt, at 10 K/ps from 1,900 to 700 K, at no pressure. 1 more of this film's cells was dropped for beginning to crystallise. r²SCAN relaxed the cells to zero pressure, though a cube keeps a shear stress of about 1 GPa, and aged them: it put a vacancy (neutral, and +2) or a proton at each O, or a hydride beside each metal atom, relaxed, undid that and relaxed again, and kept any form that was over 0.04 eV lower with no O–O or metal–metal bond. A wider search can still find lower ones. A sputtered or ALD film isn't made so, and its structure may differ.", "known_errors": "At 34 sites r²SCAN's search was repeated with twice the effort and another seed. Of their 50 lowest barriers, 37 stayed within 0.05 eV. The rest moved by a median of 24%, and three several-fold, mostly as the defect began in another form. At the full cutoff and with opposite finite differences, 12 hops' r²SCAN prefactors moved by 0.08 of a decade (root mean square; 20%), but the harmonic approximation itself wasn't tested. Converged again in cells eight times as large, in r²SCAN at the lower cutoff, 61 barriers moved by 0.10 eV (root mean square; 12% of their mean), and most where the defect rearranges the film widely. Nine more had saddles whose filled level lay over r²SCAN's conduction edge or within 0.3 eV of it, and at least four of those ionised. Even with their electrons kept at the defect, the nine fell by 25% on average (17% in HSE06 at those structures), and two by over 75%. At the same structures, 31 r²SCAN barriers differed in VASP by 0.05 eV (root mean square; 6%). Against the RPA at the same structures, 36 barriers of defects with H were on average 12% lower in r²SCAN, and 7 to 8% in HSE06 and DD-PBE0, while HISS's scattered by 12%. For 24 of bare vacancies, the root mean square difference was 5% in HSE06 and DD-PBE0, 10% in r²SCAN and 14% in HISS.", "lab_check": "We found no measured barrier or rate that is known to be this defect's, so these values are unchecked. Models of films' anneals and transistors' drift that were built on like calculations have missed their tests against measurements.", "cell": {"atoms": "In24 Zn48 O84", "side_Å": 12.53, "film's_density_g/cm³": 6.17}, "site": "cell 2, site 96 (InZn2), an O that was chosen at random, apart from its cell's others, but its defect then led to a lower form of the cell, in which it needn't be a typical one", "charges": [{"charge": "+1", "start": {"vacant_O_site_in_the_perfect_film": {"its_metals_(and_how_many_O_each_has)": "Zn at 1.92 Å (4 O), Zn at 1.93 Å (5 O), In at 2.00 Å (5 O)", "Bader_charge_e": -1.26, "electron's_potential_energy_over_the_mean_at_O_eV": 0.54}, "hydrogen_is": "H on metal", "hydrogen": [{"nearest_O_Å": 2.575, "its_metals": "Zn at 1.76 Å (3 O), In at 1.92 Å (4 O), Zn at 1.94 Å (4 O)", "Bader_charge_e": -0.44}]}, "search": "36 relaxations at neighbouring places, 27 NEBs and 32 saddles", "ionising": "It can give electrons to the conduction band, as it becomes a hydroxyl. In r²SCAN the lowest such way found has its top 1.78 eV over the start. That is only an upper bound, and has no rate, since the band lies well over its true edge at this k-point.", "hops": [{"hop": "H moves among the metals", "saddles_on_the_way": 1, "H_moves_Å": [2.5], "film's_change": {"furthest_move": "O by 1.05 Å", "move_over_0.5_Å": "2 O and 1 In", "bonds_broken": "1 In–O and 1 Zn–O", "bonds_made": "1 In–O and 1 Zn–O"}, "saddle": {"its_unstable_mode_moves_most": "H", "hydrogen": [{"nearest_O_Å": 2.277, "its_metals": "In at 1.78 Å (3 O), Zn at 2.16 Å (4 O)", "Bader_charge_e": -0.39}], "atoms_within_3.5_Å_of_the_moving_H_xyz": "H 0.00 0.00 0.00; In -1.42 0.11 -1.06; Zn 1.95 0.93 0.04; O 0.99 0.59 1.96; Zn -0.71 -0.49 2.24; O 0.40 -2.01 1.54; O -1.69 2.15 -0.62; O 2.06 0.69 -1.85; O -0.66 -0.80 -2.75; Zn 0.84 -2.89 -0.11; O -2.59 -1.66 -0.79; In 2.36 -1.01 2.13; Zn -2.41 2.08 1.33; O -2.64 -1.18 1.89; O 1.86 2.88 0.49", "imaginary_wavenumber_cm⁻¹": 90}, "end": {"hydrogen_is": "H on metal", "hydrogen": [{"nearest_O_Å": 2.34, "its_metals": "In at 1.80 Å (3 O), Zn at 1.89 Å (3 O)", "Bader_charge_e": -0.4}]}, "end_over_the_start_eV": {"r²SCAN": 0.36, "HSE06": 0.34, "DD-PBE0": 0.33, "HISS": 0.32, "HSE06, relaxed": 0.33}, "barrier_eV": {"r²SCAN": 0.52, "HSE06": 0.47, "DD-PBE0": 0.46, "HISS": 0.42, "HSE06, relaxed": 0.47}, "barrier's_range_across_methods": {"eV": 0.11, "percent_of_their_mean": 23}, "zero-point_change_eV": 0.0, "rates": {"100 °C": {"prefactor_THz": 6.8, "log10_of_the_rate_per_second": {"r²SCAN": 5.8, "HSE06": 6.5, "DD-PBE0": 6.6, "HISS": 7.2, "HSE06, relaxed": 6.5}, "range_in_decades": 1.4, "H's_rate_over_D's": 1.2}, "250 °C": {"prefactor_THz": 7.4, "log10_of_the_rate_per_second": {"r²SCAN": 7.8, "HSE06": 8.4, "DD-PBE0": 8.4, "HISS": 8.9, "HSE06, relaxed": 8.4}, "range_in_decades": 1.0, "H's_rate_over_D's": 1.1}, "400 °C": {"prefactor_THz": 7.8, "log10_of_the_rate_per_second": {"r²SCAN": 9.0, "HSE06": 9.4, "DD-PBE0": 9.4, "HISS": 9.8, "HSE06, relaxed": 9.4}, "range_in_decades": 0.8, "H's_rate_over_D's": 1.1}}}, {"hop": "from H on metal to a hydroxyl", "saddles_on_the_way": 1, "H_moves_Å": [1.99], "film's_change": {"furthest_move": "In by 0.95 Å", "move_over_0.5_Å": "1 In and 1 O", "bonds_broken": "1 In–O and 2 Zn–O", "bonds_made": "2 Zn–O"}, "saddle": {"its_unstable_mode_moves_most": "H", "hydrogen": [{"nearest_O_Å": 1.439, "next_O_Å": 2.52, "between_those_O_Å": 2.7, "nearest_O's_metals": "In at 2.16 Å (5 O), In at 2.17 Å (6 O), Zn at 2.22 Å (4 O), Zn at 2.25 Å (4 O)", "its_metals": "In at 1.90 Å (3 O), Zn at 2.02 Å (4 O)", "Bader_charge_e": -0.02}], "atoms_within_3.5_Å_of_the_moving_H_xyz": "H 0.00 0.00 0.00; O 0.96 0.23 1.05; In -1.13 -0.35 -1.49; Zn -0.89 -0.94 1.55; Zn 2.20 0.74 -0.73; O 0.30 -2.37 0.81; O -1.73 1.75 -1.40; In 2.32 -1.43 1.26; Zn -2.45 1.66 0.56; O -0.84 2.78 1.08; In 1.13 2.23 1.86; O 1.86 2.62 -0.25; O 1.98 0.34 -2.57; In -0.26 3.28 -0.85; O -2.78 -1.63 1.23", "imaginary_wavenumber_cm⁻¹": 898}, "end": {"hydrogen_is": "a hydroxyl", "hydrogen": [{"nearest_O_Å": 0.986, "next_O_Å": 2.45, "between_those_O_Å": 2.78, "nearest_O's_metals": "Zn at 2.13 Å (4 O), In at 2.18 Å (6 O), In at 2.19 Å (6 O)", "Bader_charge_e": 0.5}], "trapped_electrons": {"of_the_highest_filled_level": "In with 3 O has 18% (and gains 0.76 e), Zn with 3 O has 8% (and gains 0.26 e)", "closest_of_those_metals": "In–Zn at 2.86 Å, against 3.57 in the perfect film"}}, "end_over_the_start_eV": {"r²SCAN": 0.19, "HSE06": 0.11, "DD-PBE0": 0.11, "HISS": 0.26, "HSE06, relaxed": 0.11}, "barrier_eV": {"r²SCAN": 0.87, "HSE06": 0.86, "DD-PBE0": 0.87, "HISS": 1.02, "HSE06, relaxed": 0.86}, "barrier's_range_across_methods": {"eV": 0.16, "percent_of_their_mean": 18}, "zero-point_change_eV": -0.07, "rates": {"100 °C": {"prefactor_THz": 300.0, "log10_of_the_rate_per_second": {"r²SCAN": 2.7, "HSE06": 2.9, "DD-PBE0": 2.8, "HISS": 0.7, "HSE06, relaxed": 2.8}, "range_in_decades": 2.2, "H's_rate_over_D's": 2.6}, "250 °C": {"prefactor_THz": 160.0, "log10_of_the_rate_per_second": {"r²SCAN": 5.8, "HSE06": 5.9, "DD-PBE0": 5.9, "HISS": 4.4, "HSE06, relaxed": 5.9}, "range_in_decades": 1.6, "H's_rate_over_D's": 1.9}, "400 °C": {"prefactor_THz": 120.0, "log10_of_the_rate_per_second": {"r²SCAN": 7.6, "HSE06": 7.7, "DD-PBE0": 7.6, "HISS": 6.4, "HSE06, relaxed": 7.6}, "range_in_decades": 1.2, "H's_rate_over_D's": 1.6}}}, {"hop": "from H on metal to a hydroxyl", "saddles_on_the_way": 1, "H_moves_Å": [1.84], "film's_change": {"furthest_move": "Zn by 0.53 Å", "move_over_0.5_Å": "1 Zn", "bonds_broken": "2 Zn–O", "bonds_made": "1 Zn–O"}, "saddle": {"its_unstable_mode_moves_most": "H", "hydrogen": [{"nearest_O_Å": 1.444, "next_O_Å": 2.48, "between_those_O_Å": 2.68, "nearest_O's_metals": "Zn at 2.12 Å (4 O), In at 2.14 Å (5 O), In at 2.18 Å (6 O), Zn at 2.33 Å (4 O)", "its_metals": "Zn at 1.92 Å (3 O), Zn at 2.04 Å (4 O), In at 2.13 Å (4 O)", "Bader_charge_e": -0.07}], "atoms_within_3.5_Å_of_the_moving_H_xyz": "H 0.00 0.00 0.00; O -0.55 -1.07 0.80; Zn -0.12 1.88 0.38; Zn 1.62 -0.30 1.21; In 0.42 0.44 -2.05; O -0.46 -1.62 -1.82; O -0.66 1.28 2.12; Zn -2.60 -0.57 0.70; In -0.41 -2.99 -0.13; O 2.55 -1.86 0.45; O -1.75 2.71 -0.42; In -0.84 -1.10 2.96; Zn -2.21 -0.81 -2.43; O 3.25 0.73 0.67; O 1.26 -0.42 3.14", "imaginary_wavenumber_cm⁻¹": 1276}, "end": {"hydrogen_is": "a hydroxyl", "hydrogen": [{"nearest_O_Å": 0.976, "next_O_Å": 2.32, "between_those_O_Å": 2.64, "nearest_O's_metals": "Zn at 2.12 Å (4 O), In at 2.16 Å (5 O), In at 2.17 Å (6 O)", "Bader_charge_e": 0.53}], "trapped_electrons": {"of_the_highest_filled_level": "In with 4 O has 15% (and gains 0.68 e), Zn with 3 O has 10% (and gains 0.32 e)", "closest_of_those_metals": "In–Zn at 2.74 Å, against 3.25 in the perfect film"}}, "end_over_the_start_eV": {"r²SCAN": 0.0, "HSE06": -0.03, "DD-PBE0": -0.02, "HISS": 0.14, "HSE06, relaxed": -0.02}, "barrier_eV": {"r²SCAN": 0.91, "HSE06": 0.98, "DD-PBE0": 0.99, "HISS": 1.22, "HSE06, relaxed": 0.97}, "barrier's_range_across_methods": {"eV": 0.3, "percent_of_their_mean": 30}, "zero-point_change_eV": -0.09, "rates": {"100 °C": {"prefactor_THz": 890.0, "log10_of_the_rate_per_second": {"r²SCAN": 2.6, "HSE06": 1.7, "DD-PBE0": 1.6, "HISS": -1.5, "HSE06, relaxed": 1.8}, "range_in_decades": 4.1, "H's_rate_over_D's": 4.1}, "250 °C": {"prefactor_THz": 270.0, "log10_of_the_rate_per_second": {"r²SCAN": 5.6, "HSE06": 5.0, "DD-PBE0": 4.9, "HISS": 2.7, "HSE06, relaxed": 5.1}, "range_in_decades": 2.9, "H's_rate_over_D's": 2.2}, "400 °C": {"prefactor_THz": 180.0, "log10_of_the_rate_per_second": {"r²SCAN": 7.4, "HSE06": 6.9, "DD-PBE0": 6.9, "HISS": 5.1, "HSE06, relaxed": 7.0}, "range_in_decades": 2.3, "H's_rate_over_D's": 1.8}}}]}], "note_on_the_runs": "A run of rough relaxations has up to four, with the time of all and the steps of the longest.", "run_times": ["rough r²SCAN relaxations of a search, in our DFT code, 26 runs (156 atoms): 347 to 1,166 s each on 4 vCPUs (AMD EPYC, Intel Xeon).", "rough r²SCAN bands, with their saddles and descents, in our DFT code, 32 runs (156 atoms): 119 to 2,422 s each on 8 vCPUs (AMD EPYC, Intel Xeon).", "rough r²SCAN bands, with their saddles and descents, in our DFT code, 31 runs (156 atoms): 419 to 3,771 s each on 4 vCPUs (AMD EPYC, Intel Xeon).", "r²SCAN saddle search and single point, in our DFT code, 4 runs (156 atoms): 260 to 1,080 s each on 8 vCPUs (Intel Xeon).", "single points in HSE06, DD-PBE0, HISS, with the search for lower states, in our DFT code, 6 runs (156 atoms): 40 to 58 s each on one H100.", "HSE06 saddle search and single point, in our DFT code, 3 runs (156 atoms): 28 to 35 s each on one H100.", "r²SCAN relaxation and single point, in our DFT code, 3 runs (156 atoms): 205 to 317 s each on 8 vCPUs (Intel Xeon).", "HSE06 relaxation and single point, in our DFT code, 3 runs (156 atoms): 25 to 29 s each on one H100.", "the whole cell's rough r²SCAN force constants, by finite differences, in our DFT code, 4 runs (156 atoms): 4,721 to 10,578 s each on 16 vCPUs (Intel Xeon)."]}